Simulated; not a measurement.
{"series": "Adsorption of OHx on bare monoclinic HfO₂(-111), beyond DFT", "what_changes": "the number of H", "about": "These values are gathered from the members' own records, and the series may have further members that aren't given here. A pair of members is compared in the methods that have both. The methods disagree on it if two put it in opposite orders, each by more than any stated margin, and it's otherwise too close to tell if one is within that margin. Signs are counted likewise. A percentage is null where the mean size is within the margin. Agreement between methods doesn't show that they're right.", "quantities": [{"quantity": "adsorption energy, in eV", "methods_and_checks": ["Plane-wave PAW DFT, with one adsorbate in a periodic slab's cell. A learned potential proposed the poses, r²SCAN+rVV10 relaxed the best, and the other functionals took its lowest structure, which they relaxed again on metals and left as it was elsewhere, so another form may be lower in them. Each value is for the lowest structure found in which the adsorbate stays whole, counted from the clean slab and the free adsorbate, and is negative for binding. A member that reacted in every start, or in effect in its lowest structure, is missing. Reactions weren't searched for and no barrier was calculated, so a member with no remark on a lower product may be only metastable too. Members can also differ in their cell, as each one's coverage shows, and unlike surfaces in their slab's thickness and in how fully they're ended. The methods beyond DFT are single points on r²SCAN+rVV10's structures. The RPA takes the whole slab and PBEsol's orbitals, and rSE adds renormalised single excitations. A CCSD(T)-corrected value is RPA+rSE's on the slab, or failing that r²SCAN+rVV10's, plus CCSD(T)'s difference from it on a capped cluster."], "members": [{"member": "O", "note": "0.8 per nm²; O bonded to the surface's Hf at 2.18 Å; in r²SCAN+rVV10 its class is unchecked against measurements; in RPA+rSE its class is unchecked against measurements", "RPA+rSE": -2.6, "RPA": -2.31, "r²SCAN+rVV10": -2.71, "rev-vdW-DF2": -2.94, "RPBE-D3": -2.47, "HSE06-D3": -2.49, "ωB97M-V": -2.55}, {"member": "H2O", "note": "0.8 per nm²; O bonded to the surface's Hf at 2.22 Å, hydrogen-bonded; the search also met a lower product of a reaction, at -1.67 eV in r²SCAN+rVV10; in RPA+rSE its class is unchecked against measurements", "RPA+rSE": -1.38, "RPA": -1.23, "r²SCAN+rVV10": -1.45, "rev-vdW-DF2": -1.27, "RPBE-D3": -1.08, "HSE06-D3": -1.35, "ωB97M-V": -1.4}], "agreement": {"margin": 0.05, "all methods": {"on_each_member's_sign": {"agree": 2, "disagree": 0}, "on_each_pair's_order": {"agree": 1, "disagree": 0}}, "RPA against RPA+rSE": {"on_each_member's_sign": {"agree": 2, "disagree": 0}, "on_each_pair's_order": {"agree": 1, "disagree": 0}, "mean_difference": 0.22, "mean_absolute_difference_as_percent_of_the_mean_size": 11.1, "mean_absolute_difference_in_changes_between_members_as_percent_of_their_mean_size": 11.5}, "r²SCAN+rVV10 against RPA+rSE": {"on_each_member's_sign": {"agree": 2, "disagree": 0}, "on_each_pair's_order": {"agree": 1, "disagree": 0}, "mean_difference": -0.09, "mean_absolute_difference_as_percent_of_the_mean_size": 4.5, "mean_absolute_difference_in_changes_between_members_as_percent_of_their_mean_size": 3.3}, "rev-vdW-DF2 against RPA+rSE": {"on_each_member's_sign": {"agree": 2, "disagree": 0}, "on_each_pair's_order": {"agree": 1, "disagree": 0}, "mean_difference": -0.115, "mean_absolute_difference_as_percent_of_the_mean_size": 11.3, "mean_absolute_difference_in_changes_between_members_as_percent_of_their_mean_size": 36.9}, "RPBE-D3 against RPA+rSE": {"on_each_member's_sign": {"agree": 2, "disagree": 0}, "on_each_pair's_order": {"agree": 1, "disagree": 0}, "mean_difference": 0.215, "mean_absolute_difference_as_percent_of_the_mean_size": 10.8, "mean_absolute_difference_in_changes_between_members_as_percent_of_their_mean_size": 13.9}, "HSE06-D3 against RPA+rSE": {"on_each_member's_sign": {"agree": 2, "disagree": 0}, "on_each_pair's_order": {"agree": 1, "disagree": 0}, "mean_difference": 0.07, "mean_absolute_difference_as_percent_of_the_mean_size": 3.5, "mean_absolute_difference_in_changes_between_members_as_percent_of_their_mean_size": 6.6}, "ωB97M-V against RPA+rSE": {"on_each_member's_sign": {"agree": 2, "disagree": 0}, "on_each_pair's_order": {"agree": 1, "disagree": 0}, "mean_difference": 0.015, "mean_absolute_difference_as_percent_of_the_mean_size": 1.8, "mean_absolute_difference_in_changes_between_members_as_percent_of_their_mean_size": 5.7}}}]}